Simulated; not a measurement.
{"formula": "Fr2NaScAt6", "space_group": "Fm-3m", "property": "orbital make-up of the electronic states", "method": {"name": "r²SCAN+rVV10, with Löwdin's projections of the states", "program": "our DFT code", "known_error": "In our tests on 61 crystals, our DFT code and VASP agreed within 0.05 eV on a centre and 1 point on a share nine times in ten, but another choice of orbitals often changes a share by 10 to 60% of itself, and typically moves a centre by 0.1 eV, or by 0.3 for an early metal's d and 0.7 for a metal's p."}, "notes": ["Our DFT code projects the states on free atoms' orbitals, made orthogonal by Löwdin's method, and our own script averages over energy, so counts and shares are approximate.", "A shell's centre is the mean energy of the middle 80% of its filled states, over all its element's atoms, and its marks are the means around their 10% and 90% points. Its count includes its share of the bonds, so a formally empty shell has one too.", "Energies are from the valence-band top, and states are counted down to −17 eV. A shell may have gaps between its marks, so its centre is a mean and needn't be a level. Weight in a distant band can pull a mark far out, and the centre too.", "The shares of the highest filled and the lowest empty state are means over any states that are degenerate with them. Those within 0.3 eV can differ, since a flatter band nearby can outweigh that state.", "The rest of the states lies in shells that aren't named, such as most elements' outer s, or in no orbital, as between the atoms. Most metals' empty p shells aren't projected on, so their neighbours' counts and shares take in part of that weight.", "The d shell of Sc is wide enough to take in part of the neighbours' states, so its weight in the filled states can be too high.", "These states are calculated without spin–orbit coupling, which would split At 6p.", "The remaining notes are on the crystal's structure and ground state.", "Nearly all the compounds of At and Fr from which the hull is built are copies of like elements' compounds, so a missing competing phase is likelier than usual.", "Spin–orbit coupling, left out unless a result names it, is strong in At. In our r²SCAN tests it raised four astatides' formation energies by 0.2 eV per At atom, lowered KAtF₄'s by as much, and narrowed the astatides' gaps by up to 0.9 eV.", "The gap in r²SCAN+rVV10 is typically 20 to 30% too narrow, by our tests.", "With spin–orbit coupling a gap in r²SCAN+rVV10 is usually too narrow, so it needn't be nearer the real one than the gap without."], "values": {"filled_shells": {"Sc 3d": {"electrons_per_atom": 1.6, "centre_eV": -1.92, "lower_mark_eV": -5.9, "upper_mark_eV": -1.2}, "At 6p": {"electrons_per_atom": 5.5, "centre_eV": -1.42, "lower_mark_eV": -2.7, "upper_mark_eV": -0.4}}, "shares_within_0.3_eV_of_the_valence_band_top_percent": {"At 6p": 99, "the rest": 1}, "shares_within_0.3_eV_of_the_conduction_band_bottom_percent": {"Sc 3d": 87, "At 6p": 9, "the rest": 4}, "shares_of_the_highest_filled_state_percent": {"At 6p": 100}, "shares_of_the_lowest_empty_state_percent": {"Sc 3d": 90, "At 6p": 4, "the rest": 6}}, "structure": {"cell": {"a": 12.242}, "sites": [["Fr", "8c", 0.25, 0.25, 0.25], ["Na", "4a", 0, 0, 0], ["Sc", "4b", 0.5, 0.5, 0.5], ["At", "24e", 0.2578, 0, 0]], "relaxed_in": "r²SCAN+rVV10", "starting_structure": "a guess, made by putting other elements into another crystal's structure, with its cell estimated from like compounds, by learned potentials and a fit to DFT's volumes"}, "ground_state": {"method": "r²SCAN+rVV10", "program": "our DFT code", "energy_above_hull_meV_per_atom": 24, "magnetic_order": "none"}, "run_times": {"this_property": ["Our DFT code, r²SCAN+rVV10 single point with density of states (10 atoms, 4×4×4 k-mesh, 8×8×8 k-mesh for the density of states): 26 s on 16 vCPUs (Intel Xeon)."]}}